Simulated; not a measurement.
{"material": "Fm-3m Pb(100) on C2/m As₂Te₃(201)", "family": "metals on semiconductors and insulators", "design": {"substrate": "As2Te3", "film": "Pb", "fit": 1}, "method": "One abrupt interface between two stoichiometric slabs in vacuum, at 0 K, with the film strained to the substrate. Indices are on the axes of each space group's standard setting. Each crystal was relaxed beforehand in r²SCAN+rVV10 in VASP. The learned potential PET-MAD ranked its faces and endings, and with D3 chose the arrangement, and but for magnetic metals and some other magnets set the film's thinning and inner displacements and each slab's far face, which DFT holds as they are. r²SCAN+rVV10 in our DFT code (PAW, 480 eV, dipole correction) relaxed up to 6 Å on each side of the interface, and the same atoms of each slab alone, for up to three pairs of endings. The values are those of the pair with the highest work of separation less the cost of its two cuts, which is the potential's less what the bare slabs gain in DFT. Band edges are those of the unstrained bulk crystals in HSE06, plus any spin–orbit shift from r²SCAN in VASP, lined up by the atoms' potentials in each slab's middle, and followed to the interface along any field there.", "check_against_measurements": {"summary": "The barriers were compared with published measurements on 249 pairs, whatever face was measured and with a pair's two barriers related by its measured gap, and were 0.45 eV off for electrons and 0.53 for holes (root mean square), with the largest misses on wide gaps. Their differences between two substrates under one metal beat predicting none, though for electrons only narrowly without the gaps of over 5 eV, but those between two metals on one substrate didn't: they were 0.44 eV off against 0.38, though 70% of those measured at 0.2 eV or more had the right sign. The works were compared with those of 62 pairs, mostly from liquid drops on ceramics or glass and then raised by 28% (the median by which the solid metals' calculated surface energies exceed their liquids' measured surface tensions), and were 0.76 J/m² too high on average, most of all on nitrides, SiC and diamond, and their differences were worse than predicting none (1.04 against 0.54 J/m²). The dipole is unchecked. Where two metals' barriers were calculated to differ by 0.65 eV or more, the measured difference was typically a third of that, so a ranking of metals is the calculation's, and may not hold in real contacts. The 25 electron barriers that were calculated at 0.6 eV or less, with 1.5 eV or more for holes, were 0.5 eV too low on average. About a fifth of the library was added after this comparison: most of its magnets, ordered alloys and semimetals, every crystal of over 24 atoms, and those with Pr, Nd or a noble gas. Eleven electron barriers with those metals, seven of them Cr's, were then 0.77 eV off, or 0.43 without Cr on BN, which was 2.2 eV too low. Three more were stopped unfinished.", "properties": {"electron barrier": {"bar": "missed, with an error in a change of substrate of 0.63 eV, against a bar of 0.40 and 1.31 for predicting no change", "least_change_taken_as_resolved": "0.65 eV"}, "hole barrier": {"bar": "missed, with an error in a change of substrate of 0.80 eV, against a bar of 0.40 and 1.71 for predicting no change", "least_change_taken_as_resolved": "0.8 eV"}}, "failed": {"a barrier's change between two metals on one substrate": "an error of 0.44 eV, against a bar of 0.40 and 0.38 for predicting no change", "work of separation": "an error in a change of 1.04 J/m², against a bar of 0.45 and 0.54 for predicting no change"}}, "known_limit": "Against measurements of liquid metals on crystals with a gap, this method's works of separation did worse than predicting no change. They are those of ideal, clean faces, and can be many times the measured ones, above all on diamond, SiC and nitrides. Our DFT code often warns that a k-mesh, which is shifted off Γ, lacks the crystal's symmetry. For 107 bulk crystals with that warning, the HSE06 gaps were within 0.1 eV of VASP's. Its effect on the slabs is untested.", "warnings": ["Spin–orbit coupling may close or invert As₂Te₃'s gap, which these edges don't allow for, so they may be out by a few tenths of an eV.", "Nothing tests how far the two crystals would react in time, or whether this interface could be grown. Other faces, endings or oxygen contents can give very different values."], "caution": "Some of these results are doubtful; see the notes after them.", "substrate": {"formula": "As2Te3", "space_group": "C2/m", "lattice_lengths_A": [14.653, 4.022, 10.022], "face": "(201)", "cells_in_the_ending": 1, "outer_planes_before_relaxing": "Te, Te at 0.6 Å, AsTe at 1.3 Å, As at 1.9 Å", "on_the_relaxed_bare_face": "each element's outermost atom lies at a depth of 0.0 Å for Te and 1.4 Å for As", "hse06_gap_eV": 0.67, "r2scan_rvv10_gap_without_spin_orbit_coupling_eV": 0.57, "spin_orbit_coupling_included": true, "bare_ionisation_energy_eV": 4.99, "bare_electron_affinity_eV": 4.32}, "film": {"formula": "Pb", "space_group": "Fm-3m", "lattice_lengths_A": [4.963, 4.963, 4.963], "face": "(100)", "cells_in_the_ending": 1, "outer_planes_before_relaxing": "Pb, Pb at 2.5 Å", "note": "The lattice lengths are the unstrained crystal's, and the bare levels the strained film's.", "bare_work_function_eV": 3.83}, "fit": "8 cells of Pb(100) on 2 of As₂Te₃(201), with [03-1] along [010], in 103.6 Å² and 120 atoms; the film is strained by +4.2% and +1.0% in the plane and −4.5% along its normal", "values": {"electron_barrier_eV": 0.02, "hole_barrier_eV": 0.65, "work_of_separation_J_per_m2": 0.47, "shortest_distance_across_A": 3.18, "interface_dipole_eV": -0.51}, "standard_errors": {"electron_barrier_eV": 0.2, "hole_barrier_eV": 0.2, "interface_dipole_eV": 0.2}, "definitions": {"electron_barrier_eV": "The substrate's conduction edge less the Fermi level.", "hole_barrier_eV": "The Fermi level less the substrate's valence edge.", "work_of_separation_J_per_m2": "The energy to part the interface into two relaxed slabs, with the film still strained.", "shortest_distance_across_A": "The shortest distance between an atom of the substrate and one of the film.", "interface_dipole_eV": "How far joining raises the film's levels against the substrate's, from where a common vacuum level puts them.", "standard_errors": "Rough allowances for tied endings, a field in a slab, charge in r²SCAN's bands or a semimetal's gap on the k-mesh. They aren't statistical, and leave out the method's own error."}, "search": ["the learned potential PET-MAD, with D3's dispersion, relaxed 32 placings, and has a work of separation of 0.57 J/m² for this one", "As₂Te₃ ends, before relaxing and in one cell of its face, in Te, Te at 0.6 Å, AsTe at 1.3 Å, As at 1.9 Å"], "other_endings": [], "bonding": "shortest distance across 3.18 Å (Pb–Te, the film's atom first); contacts within 1.17 times their covalent radii and 0.7 Å of both atoms' shortest: Pb–Te 2.9 per nm² at 3.18–3.32 Å", "structure": {"cell_A": [[-8.043, 0.0, 0.0], [-2.011, -12.884, 0.0], [0.0, 0.0, 46.08]], "symbols": "Te Te As Te As As Te As Te Te Te Te As Te As As Te As Te Te Te Te As Te As As Te As Te Te Te Te As Te As As Te As Te Te Te Te As Te As As Te As Te Te Te Te As Te As As Te As Te Te Te Te As Te As As Te As Te Te Te Te As Te As As Te As Te Te Pb Pb Pb Pb Pb Pb Pb Pb Pb Pb Pb Pb Pb Pb Pb Pb Pb Pb Pb Pb Pb Pb Pb Pb Pb Pb Pb Pb Pb Pb Pb Pb Pb Pb Pb Pb Pb Pb Pb Pb", "substrate_atoms": 80, "positions_from_the_learned_potential_A": [[-6.03, -12.17, 6.65], [-4.02, -8.79, 7.21], [-4.01, -1.55, 7.95], [-6.04, -5.15, 7.91], [-4.02, -11.18, 8.49], [-6.04, -8.05, 9.09], [-6.02, -1.14, 9.69], [-4.02, -4.76, 9.69], [-6.03, -10.43, 10.38], [-4.02, -7.06, 10.98], [-6.03, -3.83, 12.3], [-4.02, -0.46, 12.94], [-6.03, -6.16, 13.53], [-4.02, -9.83, 13.68], [-4.02, -2.9, 14.22], [-4.02, -12.61, 14.79], [-4.02, -5.69, 15.32], [-6.03, -9.36, 15.47], [-6.03, -2.17, 16.07], [-6.03, -11.69, 16.71], [-4.02, -8.46, 17.98], [-6.03, -5.09, 18.62], [-4.02, -10.79, 19.22], [-4.02, -1.57, 19.36], [-6.03, -7.53, 19.9], [-4.02, -4.36, 20.47], [-6.03, -10.32, 21.01], [-6.03, -1.1, 21.15], [-4.02, -6.8, 21.75], [-6.03, -3.43, 22.39], [-4.02, -0.24, 23.67], [-4.01, -9.76, 24.24], [-4.08, -2.61, 24.85], [-5.99, -6.11, 24.91], [-4.05, -12.19, 25.55], [-6.01, -8.94, 26.05], [-6.05, -2.15, 26.72], [-3.98, -5.64, 26.68], [-6.07, -11.38, 27.42], [-3.96, -7.99, 27.92], [-2.0, -12.17, 6.65], [-8.04, -8.79, 7.21], [-8.03, -1.55, 7.95], [-2.02, -5.15, 7.91], [-8.04, -11.18, 8.49], [-2.01, -8.05, 9.09], [-2.0, -1.14, 9.69], [-8.04, -4.76, 9.69], [-2.0, -10.43, 10.38], [-8.04, -7.06, 10.98], [-2.01, -3.83, 12.3], [-8.04, -0.46, 12.94], [-2.01, -6.16, 13.53], [-8.04, -9.83, 13.68], [-8.04, -2.9, 14.22], [-8.04, -12.61, 14.79], [-8.04, -5.69, 15.32], [-2.01, -9.36, 15.47], [-2.01, -2.17, 16.07], [-2.01, -11.69, 16.71], [-8.04, -8.46, 17.98], [-2.01, -5.09, 18.62], [-8.04, -10.79, 19.22], [-8.04, -1.57, 19.36], [-2.01, -7.53, 19.9], [-8.04, -4.36, 20.47], [-2.01, -10.32, 21.01], [-2.01, -1.1, 21.15], [-8.04, -6.8, 21.75], [-2.01, -3.43, 22.39], [-8.06, -0.24, 23.68], [-8.02, -9.75, 24.22], [-8.07, -2.61, 24.92], [-2.02, -6.13, 24.91], [-8.06, -12.21, 25.5], [-1.96, -8.99, 26.03], [-2.05, -2.17, 26.71], [-7.98, -5.51, 26.56], [-2.0, -11.42, 27.43], [-8.03, -7.86, 27.93], [-0.62, -1.68, 39.43], [-1.5, -4.09, 37.18], [-0.62, -1.67, 34.71], [-1.4, -3.92, 32.27], [-0.59, -1.63, 29.76], [-3.88, -3.29, 39.43], [-4.77, -5.7, 37.18], [-3.89, -3.29, 34.71], [-4.67, -5.56, 32.25], [-3.83, -3.33, 29.7], [-7.15, -4.9, 39.43], [-8.03, -7.31, 37.18], [-7.15, -4.9, 34.71], [-8.16, -7.21, 32.46], [-7.03, -4.63, 29.78], [-2.38, -6.51, 39.43], [-3.26, -8.92, 37.18], [-2.38, -6.51, 34.71], [-3.22, -8.86, 32.34], [-2.09, -6.22, 29.99], [-5.64, -8.12, 39.43], [-6.53, -10.54, 37.18], [-5.65, -8.12, 34.71], [-6.54, -10.69, 32.4], [-5.86, -8.02, 30.38], [-8.91, -9.73, 39.43], [-9.79, -12.15, 37.18], [-8.91, -9.73, 34.71], [-9.84, -12.3, 32.38], [-8.91, -10.0, 30.21], [-4.14, -11.34, 39.43], [-3.01, -0.87, 37.18], [-4.14, -11.34, 34.71], [-3.05, -0.96, 32.2], [-4.14, -11.33, 30.06], [-5.39, -0.07, 39.43], [-6.28, -2.48, 37.18], [-5.4, -0.06, 34.71], [-6.25, -2.52, 32.28], [-5.49, -0.26, 29.9]], "relaxed_positions_A": [[-6.03, -12.17, 6.65], [-4.02, -8.79, 7.21], [-4.01, -1.55, 7.95], [-6.04, -5.15, 7.91], [-4.02, -11.18, 8.49], [-6.04, -8.05, 9.09], [-6.02, -1.14, 9.69], [-4.02, -4.76, 9.69], [-6.03, -10.43, 10.38], [-4.02, -7.06, 10.98], [-6.03, -3.83, 12.3], [-4.02, -0.46, 12.94], [-6.03, -6.16, 13.53], [-4.02, -9.83, 13.68], [-4.02, -2.9, 14.22], [-4.02, -12.61, 14.79], [-4.02, -5.69, 15.32], [-6.03, -9.36, 15.47], [-6.03, -2.17, 16.07], [-6.03, -11.69, 16.71], [-4.02, -8.46, 17.98], [-6.03, -5.09, 18.62], [-4.02, -10.79, 19.22], [-4.02, -1.57, 19.36], [-6.03, -7.53, 19.9], [-4.02, -4.36, 20.47], [-6.03, -10.32, 21.01], [-6.03, -1.1, 21.15], [-4.02, -6.8, 21.75], [-6.03, -3.43, 22.39], [-4.02, -0.24, 23.65], [-4.0, -9.76, 24.22], [-4.05, -2.56, 24.89], [-5.99, -6.17, 24.91], [-4.03, -12.19, 25.54], [-6.0, -8.95, 26.06], [-6.03, -2.06, 26.74], [-3.96, -5.68, 26.76], [-6.04, -11.39, 27.4], [-3.95, -8.03, 27.97], [-2.0, -12.17, 6.65], [-8.04, -8.79, 7.21], [-8.03, -1.55, 7.95], [-2.02, -5.15, 7.91], [-8.04, -11.18, 8.49], [-2.01, -8.05, 9.09], [-2.0, -1.14, 9.69], [-8.04, -4.76, 9.69], [-2.0, -10.43, 10.38], [-8.04, -7.06, 10.98], [-2.01, -3.83, 12.3], [-8.04, -0.46, 12.94], [-2.01, -6.16, 13.53], [-8.04, -9.83, 13.68], [-8.04, -2.9, 14.22], [-8.04, -12.61, 14.79], [-8.04, -5.69, 15.32], [-2.01, -9.36, 15.47], [-2.01, -2.17, 16.07], [-2.01, -11.69, 16.71], [-8.04, -8.46, 17.98], [-2.01, -5.09, 18.62], [-8.04, -10.79, 19.22], [-8.04, -1.57, 19.36], [-2.01, -7.53, 19.9], [-8.04, -4.36, 20.47], [-2.01, -10.32, 21.01], [-2.01, -1.1, 21.15], [-8.04, -6.8, 21.75], [-2.01, -3.43, 22.39], [-8.05, -0.25, 23.65], [-8.0, -9.76, 24.21], [-8.05, -2.56, 24.92], [-2.01, -6.16, 24.94], [-8.04, -12.21, 25.52], [-1.96, -9.02, 26.02], [-2.03, -2.07, 26.74], [-8.0, -5.61, 26.65], [-2.0, -11.42, 27.39], [-7.99, -7.96, 27.94], [-0.68, -1.72, 39.44], [-1.56, -4.13, 37.19], [-0.68, -1.72, 34.72], [-1.44, -3.88, 32.33], [-0.53, -1.77, 29.91], [-3.95, -3.33, 39.44], [-4.83, -5.74, 37.19], [-3.95, -3.33, 34.72], [-4.59, -5.56, 32.16], [-3.94, -3.22, 29.73], [-7.22, -4.94, 39.44], [-8.1, -7.36, 37.19], [-7.22, -4.94, 34.72], [-8.31, -7.15, 32.38], [-6.93, -4.71, 29.75], [-2.44, -6.55, 39.44], [-3.32, -8.97, 37.19], [-2.44, -6.55, 34.72], [-3.3, -8.91, 32.5], [-2.05, -5.95, 29.82], [-5.71, -8.16, 39.44], [-6.59, -10.58, 37.19], [-5.71, -8.16, 34.72], [-6.63, -10.74, 32.43], [-5.87, -8.09, 30.5], [-8.98, -9.77, 39.44], [-9.86, -12.19, 37.19], [-8.98, -9.77, 34.72], [-9.86, -12.39, 32.44], [-9.07, -9.91, 30.39], [-4.2, -11.38, 39.44], [-3.07, -0.91, 37.19], [-4.2, -11.38, 34.72], [-3.13, -0.97, 32.24], [-4.13, -11.34, 30.3], [-5.46, -0.11, 39.44], [-6.34, -2.52, 37.19], [-5.46, -0.11, 34.72], [-6.28, -2.65, 32.29], [-5.59, -0.24, 30.04]], "largest_force_eV_per_A": 0.058}, "notes_on_the_results": {"warnings": ["The Fermi level has reached r²SCAN's own conduction band, whose carriers hold it back, so the barriers are less sure. The edges are read just behind the relaxed atoms."]}, "run_times": ["structure search with the learned potential PET-MAD and D3 (120 atoms): 121 s on 16 vCPUs (AMD EPYC).", "r²SCAN+rVV10 potentials and edges of a bulk crystal in our DFT code (10 atoms): 6 s on 16 vCPUs (AMD EPYC).", "HSE06 band edges of a bulk crystal in our DFT code (10 atoms): 19 s on 16 vCPUs (AMD EPYC).", "r²SCAN+rVV10 relaxation of a slab in our DFT code, 3 runs (40 to 120 atoms): 43 to 395 s each on 16 vCPUs (AMD EPYC, Intel Xeon).", "r²SCAN+rVV10 single point of a slab in our DFT code, 3 runs (40 to 120 atoms): 30 to 457 s each on 16 vCPUs (AMD EPYC)."]}